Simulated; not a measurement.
{"formula": "Y4MgGe4", "space_group": "Pnma", "property": "Bader charges", "method": {"name": "r²SCAN, with Bader's analysis of the density", "program": "our DFT code", "known_error": "In our tests on over 100 crystals, our DFT code's and VASP's mean charges of an element differed by 0.01 e in the median, and by about 0.3 e at most, in perchlorates, where our DFT code's match a calculation with all the electrons."}, "notes": ["Sites are numbered by element in the order of the structure's list, and are given only where an element's atoms differ by 0.05 e or more.", "A Bader charge is not an oxidation state: in a salt it's usually smaller, and in an alloy it also counts how the atoms share the space.", "Our own script averages the atoms' charges, and gives any maximum of the density on a bond between two like atoms of a non-metal or metalloid to those atoms.", "Electrons between the atoms, as in an electride, count as an atom's unless the density has a maximum there."], "values": {"mean_charges_e": {"Y": 1.57, "Mg": 1.5, "Ge": -1.94}, "charges_of_unlike_sites_e": {"Y1": 1.6, "Y2": 1.54, "Ge1": -1.93, "Ge2": -2.02, "Ge3": -1.92}, "mean_basin_volumes_Å3": {"Y": 17.0, "Mg": 7.3, "Ge": 32.3}}, "structure": {"cell": {"a": 7.182, "b": 14.669, "c": 7.758}, "sites": [["Y", "8d", 0.0118, 0.0945, 0.1824], ["Y", "8d", 0.1696, 0.1269, 0.6786], ["Mg", "4c", 0.3376, 0.25, 0.0239], ["Ge", "4c", 0.2138, 0.25, 0.3633], ["Ge", "4c", 0.4766, 0.25, 0.5863], ["Ge", "8d", 0.1696, 0.5357, 0.4666]], "relaxed_in": "r²SCAN", "starting_structure": "a guess, made by putting other elements into another crystal's structure, and relaxing or resizing it with learned potentials"}, "ground_state": {"method": "r²SCAN", "program": "our DFT code", "energy_above_hull_meV_per_atom": 3, "magnetic_order": "none"}, "run_times": {"this_property": ["Our DFT code, r²SCAN single point with Bader charges (36 atoms, 120 k-points): 65 s on 16 vCPUs (Intel Xeon)."]}}